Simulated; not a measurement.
{"series": "Paramagnetic pairs with Ti on a site of Mg in rock-salt MgO, at the charge 0", "what_changes": "its partner (a small v is a vacancy)", "about": "These values are gathered from the members' own records, and the series may have further members that aren't given here. A pair of members is compared in the methods that have both. The methods disagree on it if two put it in opposite orders, each by more than any stated margin, and it's otherwise too close to tell if one is within that margin. Signs are counted likewise. A percentage is null where the mean size is within the margin. Agreement between methods doesn't show that they're right.", "quantities": [{"quantity": "the principal hyperfine coupling of ²⁵Mg, for the shell and along the axis where it's largest in HSE06, in MHz", "methods_and_checks": ["These are calculated by DFT in VASP, in HSE06, a dielectric-dependent PBE0, r²SCAN and PBEsol, all at HSE06's static structure, with no spin–orbit coupling. Even in the hybrids, a small isotropic part can be off by tens of per cent or more for that reason, as each record's tests on radicals show. Each cell has one k-point. For the same spin density a coupling goes as 1/S. Against measured couplings, HSE06's median error in size was 7% for nuclei other than transition-metal guests' own, which passed our check, and 39% for those, which missed it: d³ and d⁵ ions were too small, and the d⁷ and d⁸ ions of Co, Ni and Cu too large."], "members": [{"member": "Al_Mg, S = 3/2", "note": "the PAW file's error in its metal's a is large", "HSE06": -2.56, "DD-PBE0": -1.86, "r²SCAN": -2.93, "PBEsol": -3.61}, {"member": "B_Mg, S = 3/2", "note": "another state is close; the PAW file's error in its metal's a is large", "HSE06": -1.48, "DD-PBE0": -1.28, "r²SCAN": -1.5, "PBEsol": -2.36}, {"member": "F_O, S = 3/2", "note": "the PAW file's error in its metal's a is large", "HSE06": -9.18, "DD-PBE0": -8.72, "r²SCAN": -9.07, "PBEsol": -9.44}, {"member": "Ga_Mg, S = 1/2", "note": "the PAW file's error in its metal's a is large; never the lowest charge", "HSE06": 0.96, "DD-PBE0": 0.98, "r²SCAN": 0.87, "PBEsol": 0.66}, {"member": "H_i, S = 1/2", "note": "the PAW file's error in its metal's a is large", "HSE06": 0.9, "DD-PBE0": 0.98, "r²SCAN": 0.8, "PBEsol": 0.29}, {"member": "Li_Mg, S = 1/2", "note": "the PAW file's error in its metal's a is large", "HSE06": -0.82, "DD-PBE0": -0.7, "r²SCAN": -0.88, "PBEsol": -1.46}, {"member": "N_O, S = 1/2", "note": "the PAW file's error in its metal's a is large", "HSE06": 0.59, "DD-PBE0": 0.53, "r²SCAN": 0.71, "PBEsol": 0.73}, {"member": "Na_Mg, S = 1/2", "note": "the PAW file's error in its metal's a is large", "HSE06": -0.78, "DD-PBE0": -0.69, "r²SCAN": -0.82, "PBEsol": -1.32}, {"member": "v_O, S = 1", "note": "the PAW file's error in its metal's a is large", "HSE06": 4.79, "DD-PBE0": 4.7, "r²SCAN": 6.27, "PBEsol": 4.07}], "agreement": {"margin": 1.0, "all methods": {"on_each_member's_sign": {"agree": 4, "disagree": 0, "too_close_to_tell": 5}, "on_each_pair's_order": {"agree": 29, "disagree": 0, "too_close_to_tell": 7}}, "DD-PBE0 against HSE06": {"on_each_member's_sign": {"agree": 4, "disagree": 0, "too_close_to_tell": 5}, "on_each_pair's_order": {"agree": 29, "disagree": 0, "too_close_to_tell": 7}, "mean_difference": 0.169, "mean_absolute_difference_as_percent_of_the_mean_size": 8.3, "mean_absolute_difference_in_changes_between_members_as_percent_of_their_mean_size": 7.1}, "r²SCAN against HSE06": {"on_each_member's_sign": {"agree": 4, "disagree": 0, "too_close_to_tell": 5}, "on_each_pair's_order": {"agree": 30, "disagree": 0, "too_close_to_tell": 6}, "mean_difference": 0.114, "mean_absolute_difference_as_percent_of_the_mean_size": 10.8, "mean_absolute_difference_in_changes_between_members_as_percent_of_their_mean_size": 11.7}, "PBEsol against HSE06": {"on_each_member's_sign": {"agree": 4, "disagree": 0, "too_close_to_tell": 5}, "on_each_pair's_order": {"agree": 30, "disagree": 0, "too_close_to_tell": 6}, "mean_difference": -0.54, "mean_absolute_difference_as_percent_of_the_mean_size": 23.3, "mean_absolute_difference_in_changes_between_members_as_percent_of_their_mean_size": 10.4}}}, {"quantity": "the principal hyperfine coupling of ¹⁷O, for the shell and along the axis where it's largest in HSE06, in MHz", "methods_and_checks": ["These are calculated by DFT in VASP, in HSE06, a dielectric-dependent PBE0, r²SCAN and PBEsol, all at HSE06's static structure, with no spin–orbit coupling. Even in the hybrids, a small isotropic part can be off by tens of per cent or more for that reason, as each record's tests on radicals show. Each cell has one k-point. For the same spin density a coupling goes as 1/S. Against measured couplings, HSE06's median error in size was 7% for nuclei other than transition-metal guests' own, which passed our check, and 39% for those, which missed it: d³ and d⁵ ions were too small, and the d⁷ and d⁸ ions of Co, Ni and Cu too large."], "members": [{"member": "Al_Mg, S = 3/2", "note": "the PAW file's error in its metal's a is large", "HSE06": -6.47, "DD-PBE0": -4.19, "r²SCAN": -10.9, "PBEsol": -10.4}, {"member": "B_Mg, S = 3/2", "note": "another state is close; the PAW file's error in its metal's a is large", "HSE06": -26.2, "DD-PBE0": -25.3, "r²SCAN": -31.3, "PBEsol": -30.0}, {"member": "F_O, S = 3/2", "note": "the PAW file's error in its metal's a is large", "HSE06": -19.5, "DD-PBE0": -18.8, "r²SCAN": -20.3, "PBEsol": -19.1}, {"member": "Ga_Mg, S = 1/2", "note": "the PAW file's error in its metal's a is large; never the lowest charge", "HSE06": 24.4, "DD-PBE0": 26.7, "r²SCAN": 22.2, "PBEsol": 15.5}, {"member": "H_i, S = 1/2", "note": "the PAW file's error in its metal's a is large", "HSE06": 11.4, "DD-PBE0": 11.2, "r²SCAN": 9.3, "PBEsol": 11.6}, {"member": "Li_Mg, S = 1/2", "note": "the PAW file's error in its metal's a is large", "HSE06": -8.07, "DD-PBE0": -8.16, "r²SCAN": -11.9, "PBEsol": -7.47}, {"member": "N_O, S = 1/2", "note": "the PAW file's error in its metal's a is large", "HSE06": -6.28, "DD-PBE0": -6.36, "r²SCAN": -9.99, "PBEsol": -5.83}, {"member": "Na_Mg, S = 1/2", "note": "the PAW file's error in its metal's a is large", "HSE06": -6.85, "DD-PBE0": -6.89, "r²SCAN": -10.6, "PBEsol": -6.5}, {"member": "Sc_Mg, S = 3/2", "note": "the PAW file's error in its metal's a is large", "HSE06": 5.32, "DD-PBE0": 5.22, "r²SCAN": 2.06, "PBEsol": 5.18}, {"member": "v_O, S = 1", "note": "the PAW file's error in its metal's a is large", "HSE06": -5.61, "DD-PBE0": -5.5, "r²SCAN": -9.17, "PBEsol": -5.38}], "agreement": {"margin": 1.0, "all methods": {"on_each_member's_sign": {"agree": 10, "disagree": 0}, "on_each_pair's_order": {"agree": 38, "disagree": 4, "too_close_to_tell": 3}}, "DD-PBE0 against HSE06": {"on_each_member's_sign": {"agree": 10, "disagree": 0}, "on_each_pair's_order": {"agree": 40, "disagree": 0, "too_close_to_tell": 5}, "mean_difference": 0.578, "mean_absolute_difference_as_percent_of_the_mean_size": 5.7, "mean_absolute_difference_in_changes_between_members_as_percent_of_their_mean_size": 6.3}, "r²SCAN against HSE06": {"on_each_member's_sign": {"agree": 10, "disagree": 0}, "on_each_pair's_order": {"agree": 39, "disagree": 0, "too_close_to_tell": 6}, "mean_difference": -3.27, "mean_absolute_difference_as_percent_of_the_mean_size": 27.3, "mean_absolute_difference_in_changes_between_members_as_percent_of_their_mean_size": 8.7}, "PBEsol against HSE06": {"on_each_member's_sign": {"agree": 10, "disagree": 0}, "on_each_pair's_order": {"agree": 38, "disagree": 1, "too_close_to_tell": 6}, "mean_difference": -1.45, "mean_absolute_difference_as_percent_of_the_mean_size": 15.8, "mean_absolute_difference_in_changes_between_members_as_percent_of_their_mean_size": 18.7}}}]}